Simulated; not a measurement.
{"material": "Pnma Sb₂S₃(100) on F-43m GaP(110)", "family": "junctions of semiconductors and insulators", "design": {"substrate": "GaP", "film": "Sb2S3", "fit": 1}, "method": "One abrupt interface between two stoichiometric slabs in vacuum, at 0 K, with the film strained to the substrate. Indices are on the axes of each space group's standard setting. Each crystal was relaxed beforehand in r²SCAN+rVV10 in VASP. The learned potential PET-MAD ranked its faces and endings, and with D3 chose the arrangement, and but for magnetic metals and some other magnets set the film's thinning and inner displacements and each slab's far face, which DFT holds as they are. r²SCAN+rVV10 in our DFT code (PAW, 480 eV, dipole correction) relaxed up to 6 Å on each side of the interface, and the same atoms of each slab alone, for up to three pairs of endings. The values are those of the pair with the highest work of separation less the cost of its two cuts, which is the potential's less what the bare slabs gain in DFT. Band edges are those of the unstrained bulk crystals in HSE06, plus any spin–orbit shift from r²SCAN in VASP, lined up by the atoms' potentials in each slab's middle, and followed to the interface along any field there.", "check_against_measurements": {"summary": "The valence offsets were compared with published measurements on 103 pairs, whatever face was measured, and the conduction offsets on 40, many of them derived from measured gaps. They were 0.91 and 0.93 eV off (root mean square). Half of the valence offsets were within 0.38 eV, but 19 missed by over 1 eV, and the worst by 3.9 eV. Sorted afterwards, those with a face that is said to be made neutral by a partly filled plane, or with a warning of a field, did no better than predicting no change, and those with a gap of over 6 eV were about 1.2 eV off. The work and the dipole are unchecked. About a fifth of the library was added after this comparison: most of its magnets, ordered alloys and semimetals, every crystal of over 24 atoms, and those with Pr, Nd or a noble gas.", "properties": {"valence offset": {"bar": "missed, with a mean error in a change of 0.92 eV, against a bar of 0.35 and 1.76 for predicting no change", "least_change_taken_as_resolved": "0.95 eV"}, "conduction offset": {"bar": "missed, with a mean error in a change of 0.70 eV, against a bar of 0.35 and 1.42 for predicting no change", "least_change_taken_as_resolved": "0.95 eV"}}}, "known_limit": "Our DFT code often warns that a k-mesh, which is shifted off Γ, lacks the crystal's symmetry. For 107 bulk crystals with that warning, the HSE06 gaps were within 0.1 eV of VASP's. Its effect on the slabs is untested.", "warnings": ["Nothing tests how far the two crystals would react in time, or whether this interface could be grown. Other faces, endings or oxygen contents can give very different values."], "substrate": {"formula": "GaP", "space_group": "F-43m", "lattice_lengths_A": [5.434, 5.434, 5.434], "face": "(110)", "cells_in_the_ending": 1, "outer_planes_before_relaxing": "GaP, GaP at 1.9 Å", "on_the_relaxed_bare_face": "each element's outermost atom lies at a depth of 0.0 Å for P and 0.6 Å for Ga", "hse06_gap_eV": 2.21, "r2scan_rvv10_gap_without_spin_orbit_coupling_eV": 1.79, "spin_orbit_coupling_included": true, "bare_ionisation_energy_eV": 5.75, "bare_electron_affinity_eV": 3.54}, "film": {"formula": "Sb2S3", "space_group": "Pnma", "lattice_lengths_A": [11.443, 3.839, 11.22], "face": "(100)", "cells_in_the_ending": 1, "outer_planes_before_relaxing": "S, SbS at 0.8 Å, SbS at 1.9 Å, SbS at 2.8 Å", "on_the_relaxed_bare_face": "each element's outermost atom lies at a depth of 0.0 Å for S and 0.7 Å for Sb", "note": "The lattice lengths are the unstrained crystal's, and the bare levels the strained film's.", "hse06_gap_eV": 1.78, "r2scan_rvv10_gap_without_spin_orbit_coupling_eV": 1.47, "spin_orbit_coupling_included": true, "bare_ionisation_energy_eV": 5.77, "bare_electron_affinity_eV": 3.99}, "fit": "1 cell of Sb₂S₃(100) on 2 of GaP(110), with [010] along [1-10], in 41.8 Å² and 80 atoms; the film is strained by +0.1% and −3.1% in the plane and +1.6% along its normal", "values": {"valence_offset_eV": -0.64, "conduction_offset_eV": -1.07, "work_of_separation_J_per_m2": 0.37, "shortest_distance_across_A": 2.5, "interface_dipole_eV": -0.62, "alignment": "staggered (type II), with the lower conduction edge in Sb₂S₃ and the higher valence edge in GaP"}, "standard_errors": {}, "definitions": {"valence_offset_eV": "The film's valence edge less the substrate's.", "conduction_offset_eV": "The film's conduction edge less the substrate's.", "work_of_separation_J_per_m2": "The energy to part the interface into two relaxed slabs, with the film still strained.", "shortest_distance_across_A": "The shortest distance between an atom of the substrate and one of the film.", "interface_dipole_eV": "How far joining raises the film's levels against the substrate's, from where a common vacuum level puts them."}, "search": ["the learned potential PET-MAD, with D3's dispersion, relaxed 32 placings, and has a work of separation of 0.37 J/m² for this one", "GaP ends, before relaxing and in one cell of its face, in GaP, GaP at 1.9 Å", "Sb₂S₃ ends, before relaxing and in one cell of its face, in S, SbS at 0.8 Å, SbS at 1.9 Å, SbS at 2.8 Å"], "other_endings": [], "bonding": "shortest distance across 2.50 Å (S–Ga, the film's atom first); contacts within 1.17 times their covalent radii and 0.7 Å of both atoms' shortest: S–Ga 2.4 per nm² at 2.50 Å", "structure": {"cell_A": [[3.843, 0.0, 0.0], [0.0, 10.869, 0.0], [0.0, 0.0, 56.0]], "symbols": "Ga P Ga P Ga P Ga P Ga P Ga P Ga P Ga P Ga P Ga P Ga P Ga P Ga P Ga P Ga P Ga P Ga P Ga P Ga P Ga P S Sb S S Sb Sb S S Sb S S Sb S S Sb Sb S S Sb S S Sb S S Sb Sb S S Sb S S Sb S S Sb Sb S S Sb S", "substrate_atoms": 40, "positions_from_the_learned_potential_A": [[1.92, 2.34, 7.54], [3.84, 1.2, 6.94], [3.84, 0.0, 8.98], [1.92, 4.08, 9.07], [1.92, 2.7, 11.0], [3.84, 1.34, 10.96], [0.0, 0.0, 12.9], [1.92, 4.08, 12.9], [1.92, 2.72, 14.82], [0.0, 1.36, 14.82], [0.0, 0.0, 16.74], [1.92, 4.08, 16.74], [1.92, 2.72, 18.66], [0.0, 1.36, 18.66], [0.0, 10.84, 20.55], [1.92, 4.09, 20.56], [1.92, 2.78, 22.53], [3.84, 1.4, 22.42], [3.84, 10.59, 23.97], [1.92, 3.85, 24.56], [1.92, 7.77, 7.54], [3.84, 6.64, 6.94], [3.84, 5.44, 8.98], [1.92, 9.51, 9.07], [1.92, 8.14, 11.0], [3.84, 6.77, 10.96], [0.0, 5.43, 12.9], [1.92, 9.51, 12.9], [1.92, 8.15, 14.82], [0.0, 6.79, 14.82], [0.0, 5.43, 16.74], [1.92, 9.51, 16.74], [1.92, 8.15, 18.66], [0.0, 6.79, 18.66], [0.0, 5.45, 20.6], [1.92, 9.48, 20.6], [1.92, 8.11, 22.56], [3.84, 6.76, 22.57], [3.84, 5.14, 24.33], [1.92, 9.45, 24.56], [1.91, 0.73, 49.06], [3.83, 2.35, 48.35], [3.84, 8.77, 48.27], [1.91, 4.19, 47.14], [1.92, 9.88, 47.06], [3.83, 6.27, 46.31], [3.84, 1.43, 46.08], [1.91, 7.62, 45.25], [1.91, 3.12, 44.91], [3.83, 4.88, 44.22], [1.91, 10.29, 43.23], [3.83, 8.58, 42.57], [3.83, 2.12, 42.29], [1.91, 6.82, 41.39], [1.91, 0.9, 41.15], [3.84, 4.64, 40.53], [3.83, 9.57, 40.3], [1.92, 3.4, 39.4], [1.91, 7.82, 39.12], [3.84, 6.12, 38.45], [1.92, 0.69, 37.4], [3.84, 2.4, 36.76], [0.0, 8.86, 36.47], [1.91, 4.15, 35.57], [1.92, 10.08, 35.32], [3.83, 6.33, 34.72], [3.84, 1.41, 34.49], [1.91, 7.57, 33.59], [1.92, 3.15, 33.3], [3.84, 4.86, 32.64], [1.92, 10.17, 31.56], [3.84, 8.37, 30.8], [3.84, 2.04, 30.69], [1.92, 6.83, 29.61], [1.92, 0.65, 29.5], [3.84, 4.16, 29.22], [3.84, 9.63, 28.63], [1.92, 3.34, 27.83], [1.92, 7.8, 27.27], [3.84, 6.21, 26.58]], "relaxed_positions_A": [[1.92, 2.34, 7.54], [3.84, 1.2, 6.94], [3.84, 0.0, 8.98], [1.92, 4.08, 9.07], [1.92, 2.7, 11.0], [3.84, 1.34, 10.96], [0.0, 0.0, 12.9], [1.92, 4.08, 12.9], [1.92, 2.72, 14.82], [0.0, 1.36, 14.82], [0.0, 0.0, 16.74], [1.92, 4.08, 16.74], [1.92, 2.72, 18.66], [0.0, 1.36, 18.66], [-0.0, 10.84, 20.56], [1.92, 4.08, 20.58], [1.92, 2.77, 22.54], [3.84, 1.39, 22.44], [3.84, 10.59, 24.01], [1.92, 3.85, 24.57], [1.92, 7.77, 7.54], [3.84, 6.64, 6.94], [3.84, 5.44, 8.98], [1.92, 9.51, 9.07], [1.92, 8.14, 11.0], [3.84, 6.77, 10.96], [0.0, 5.43, 12.9], [1.92, 9.51, 12.9], [1.92, 8.15, 14.82], [0.0, 6.79, 14.82], [0.0, 5.43, 16.74], [1.92, 9.51, 16.74], [1.92, 8.15, 18.66], [0.0, 6.79, 18.66], [-0.0, 5.44, 20.6], [1.92, 9.48, 20.61], [1.92, 8.11, 22.56], [3.84, 6.76, 22.58], [3.84, 5.14, 24.32], [1.92, 9.43, 24.58], [1.92, 0.75, 49.07], [3.84, 2.36, 48.36], [3.84, 8.79, 48.27], [1.91, 4.21, 47.14], [1.92, 9.9, 47.07], [3.83, 6.28, 46.32], [3.84, 1.45, 46.09], [1.91, 7.63, 45.26], [1.91, 3.14, 44.92], [3.83, 4.89, 44.23], [1.91, 10.3, 43.23], [3.83, 8.59, 42.57], [3.83, 2.14, 42.3], [1.92, 6.84, 41.39], [1.91, 0.91, 41.16], [3.84, 4.66, 40.54], [3.83, 9.59, 40.31], [1.92, 3.42, 39.4], [1.91, 7.84, 39.13], [3.84, 6.13, 38.46], [1.92, 0.71, 37.41], [3.84, 2.42, 36.76], [0.0, 8.87, 36.48], [1.92, 4.17, 35.57], [1.92, 10.09, 35.33], [3.84, 6.34, 34.73], [3.84, 1.43, 34.49], [1.91, 7.59, 33.59], [1.92, 3.17, 33.31], [3.84, 4.88, 32.65], [1.92, 10.2, 31.58], [3.84, 8.38, 30.81], [3.84, 2.11, 30.71], [1.92, 6.86, 29.63], [1.92, 0.68, 29.54], [3.84, 4.2, 29.19], [3.84, 9.68, 28.65], [1.92, 3.36, 27.8], [1.92, 7.84, 27.24], [3.84, 6.23, 26.57]], "largest_force_eV_per_A": 0.025}, "run_times": ["structure search with the learned potential PET-MAD and D3 (80 atoms): 185 s on 16 vCPUs (AMD EPYC).", "r²SCAN+rVV10 potentials and edges of a bulk crystal in our DFT code, 2 runs (2 to 20 atoms): 3 to 6 s each on 16 vCPUs (AMD EPYC).", "HSE06 band edges of a bulk crystal in our DFT code, 2 runs (2 to 20 atoms): 8 to 18 s each on 16 vCPUs (AMD EPYC, Intel Xeon).", "r²SCAN+rVV10 relaxation of a slab in our DFT code, 3 runs (40 to 80 atoms): 27 to 144 s each on 16 vCPUs (AMD EPYC).", "r²SCAN+rVV10 single point of a slab in our DFT code, 3 runs (40 to 80 atoms): 13 to 56 s each on 16 vCPUs (AMD EPYC)."]}